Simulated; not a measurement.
{"material": "Pnma ZrPtGe(001) on Fd-3m Ge(111)", "family": "metals on semiconductors and insulators", "design": {"substrate": "Ge", "film": "ZrPtGe", "fit": 1}, "method": "One abrupt interface between two stoichiometric slabs in vacuum, at 0 K, with the film strained to the substrate. Indices are on the axes of each space group's standard setting. Each crystal was relaxed beforehand in r²SCAN+rVV10 in VASP. The learned potential PET-MAD ranked its faces and endings, and with D3 chose the arrangement, and but for magnetic metals and some other magnets set the film's thinning and inner displacements and each slab's far face, which DFT holds as they are. r²SCAN+rVV10 in our DFT code (PAW, 480 eV, dipole correction) relaxed up to 6 Å on each side of the interface, and the same atoms of each slab alone, for up to three pairs of endings. The values are those of the pair with the highest work of separation less the cost of its two cuts, which is the potential's less what the bare slabs gain in DFT. Band edges are those of the unstrained bulk crystals in HSE06, plus any spin–orbit shift from r²SCAN in VASP, lined up by the atoms' potentials in each slab's middle, and followed to the interface along any field there.", "check_against_measurements": {"summary": "The barriers were compared with published measurements on 249 pairs, whatever face was measured and with a pair's two barriers related by its measured gap, and were 0.45 eV off for electrons and 0.53 for holes (root mean square), with the largest misses on wide gaps. Their differences between two substrates under one metal beat predicting none, though for electrons only narrowly without the gaps of over 5 eV, but those between two metals on one substrate didn't: they were 0.44 eV off against 0.38, though 70% of those measured at 0.2 eV or more had the right sign. The works were compared with those of 62 pairs, mostly from liquid drops on ceramics or glass and then raised by 28% (the median by which the solid metals' calculated surface energies exceed their liquids' measured surface tensions), and were 0.76 J/m² too high on average, most of all on nitrides, SiC and diamond, and their differences were worse than predicting none (1.04 against 0.54 J/m²). The dipole is unchecked. Where two metals' barriers were calculated to differ by 0.65 eV or more, the measured difference was typically a third of that, so a ranking of metals is the calculation's, and may not hold in real contacts. The 25 electron barriers that were calculated at 0.6 eV or less, with 1.5 eV or more for holes, were 0.5 eV too low on average. About a fifth of the library was added after this comparison: most of its magnets, ordered alloys and semimetals, every crystal of over 24 atoms, and those with Pr, Nd or a noble gas. Eleven electron barriers with those metals, seven of them Cr's, were then 0.77 eV off, or 0.43 without Cr on BN, which was 2.2 eV too low. Three more were stopped unfinished.", "properties": {"electron barrier": {"bar": "missed, with an error in a change of substrate of 0.63 eV, against a bar of 0.40 and 1.31 for predicting no change", "least_change_taken_as_resolved": "0.65 eV"}, "hole barrier": {"bar": "missed, with an error in a change of substrate of 0.80 eV, against a bar of 0.40 and 1.71 for predicting no change", "least_change_taken_as_resolved": "0.8 eV"}}, "failed": {"a barrier's change between two metals on one substrate": "an error of 0.44 eV, against a bar of 0.40 and 0.38 for predicting no change", "work of separation": "an error in a change of 1.04 J/m², against a bar of 0.45 and 0.54 for predicting no change"}}, "known_limit": "Against measurements of liquid metals on crystals with a gap, this method's works of separation did worse than predicting no change. They are those of ideal, clean faces, and can be many times the measured ones, above all on diamond, SiC and nitrides. Our DFT code often warns that a k-mesh, which is shifted off Γ, lacks the crystal's symmetry. For 107 bulk crystals with that warning, the HSE06 gaps were within 0.1 eV of VASP's. Its effect on the slabs is untested.", "warnings": ["Nothing tests how far the two crystals would react in time, or whether this interface could be grown. Other faces, endings or oxygen contents can give very different values."], "caution": "Some of these results are doubtful; see the notes after them.", "substrate": {"formula": "Ge", "space_group": "Fd-3m", "lattice_lengths_A": [5.658, 5.658, 5.658], "face": "(111)", "cells_in_the_ending": 1, "outer_planes_before_relaxing": "Ge, Ge at 0.8 Å", "hse06_gap_eV": 0.67, "r2scan_rvv10_gap_without_spin_orbit_coupling_eV": 0.44, "spin_orbit_coupling_included": true, "bare_ionisation_energy_eV": 4.85, "bare_electron_affinity_eV": 4.18}, "film": {"formula": "ZrPtGe", "space_group": "Pnma", "lattice_lengths_A": [6.677, 3.977, 7.685], "face": "(001)", "cells_in_the_ending": 1, "outer_planes_before_relaxing": "Pt, Ge at 0.4 Å, Zr at 0.9 Å, Zr at 1.9 Å", "on_the_relaxed_bare_face": "each element's outermost atom lies at a depth of 0.0 Å for Pt, 0.1 Å for Ge and 0.7 Å for Zr", "note": "The lattice lengths are the unstrained crystal's, and the bare levels the strained film's.", "bare_work_function_eV": 4.47}, "fit": "1 cell of ZrPtGe(001) on 2 of Ge(111), with [010] along [10-1], in 27.7 Å² and 48 atoms; the film is strained by +3.8% and +0.6% in the plane and −1.5% along its normal", "values": {"electron_barrier_eV": 0.31, "hole_barrier_eV": 0.36, "work_of_separation_J_per_m2": 2.5, "shortest_distance_across_A": 2.45, "interface_dipole_eV": -0.02}, "standard_errors": {}, "definitions": {"electron_barrier_eV": "The substrate's conduction edge less the Fermi level.", "hole_barrier_eV": "The Fermi level less the substrate's valence edge.", "work_of_separation_J_per_m2": "The energy to part the interface into two relaxed slabs, with the film still strained.", "shortest_distance_across_A": "The shortest distance between an atom of the substrate and one of the film.", "interface_dipole_eV": "How far joining raises the film's levels against the substrate's, from where a common vacuum level puts them."}, "search": ["the learned potential PET-MAD, with D3's dispersion, relaxed 48 placings of 3 pairs of endings, and has a work of separation of 2.53 J/m² for this one", "Ge ends, before relaxing and in one cell of its face, in Ge, Ge at 0.8 Å", "ZrPtGe ends, before relaxing and in one cell of its face, in Pt, Ge at 0.4 Å, Zr at 0.9 Å, Zr at 1.9 Å", "the far face of Ge, away from the interface, is capped with hydrogen, which the count of atoms includes"], "other_endings": ["in the same DFT with ZrPtGe ending in Ge, Zr at 0.5 Å, Zr at 1.5 Å, Ge at 2.0 Å, which ranks 0.25 J/m² behind: electron barrier 0.40 eV, hole barrier 0.27 eV, dipole −0.53 eV and work of separation 2.26 J/m², with a bare work function of 4.05 eV for ZrPtGe and Ge–Ge nearest across (its joined cell's furthest atom, of Ge, moved 0.38 Å; less sure, for states deep in a bare slab's gap)", "in the same DFT with ZrPtGe ending in Pt, Pt at 1.0 Å, Ge at 1.4 Å, Zr at 1.9 Å, which ranks 0.34 J/m² behind: electron barrier 0.60 eV, hole barrier 0.07 eV, dipole −0.08 eV and work of separation 2.16 J/m², with a bare work function of 4.70 eV for ZrPtGe and Pt–Ge nearest across (its joined cell's furthest atom, of Pt, moved 0.31 Å; less sure, for states deep in a bare slab's gap)"], "bonding": "shortest distance across 2.45 Å (Ge–Ge, the film's atom first); contacts within 1.17 times their covalent radii and 0.7 Å of both atoms' shortest: Ge–Ge 3.6 per nm² at 2.45 Å, Pt–Ge 10.8 per nm² at 2.53–2.73 Å, Zr–Ge 7.2 per nm² at 3.09–3.34 Å", "structure": {"cell_A": [[4.001, 0.0, 0.0], [0.0, 6.93, 0.0], [0.0, 0.0, 48.0]], "symbols": "Ge Ge Ge Ge Ge Ge Ge Ge Ge Ge Ge Ge Ge Ge H Ge Ge Ge Ge Ge Ge Ge Ge Ge Ge Ge Ge Ge Ge H Pt Ge Zr Zr Ge Pt Pt Ge Zr Zr Ge Pt Pt Ge Zr Zr Ge Pt", "substrate_atoms": 30, "positions_from_the_learned_potential_A": [[2.01, 1.16, 8.72], [0.01, 2.31, 9.5], [0.01, 2.31, 11.94], [0.01, 0.0, 12.77], [0.0, 0.0, 15.21], [2.0, 1.15, 16.03], [2.0, 1.15, 18.48], [0.0, 2.31, 19.3], [0.0, 2.31, 21.75], [0.0, 0.0, 22.56], [3.99, 0.04, 25.03], [1.99, 1.18, 25.89], [1.99, 0.98, 28.37], [3.98, 2.23, 29.29], [2.01, 1.16, 7.18], [0.01, 4.62, 8.72], [2.01, 5.78, 9.5], [2.01, 5.78, 11.94], [2.01, 3.47, 12.77], [2.0, 3.46, 15.21], [4.0, 4.62, 16.03], [4.0, 4.62, 18.48], [2.0, 5.77, 19.3], [2.0, 5.77, 21.75], [2.0, 3.46, 22.56], [1.99, 3.46, 25.01], [3.99, 4.63, 25.78], [3.99, 4.41, 28.22], [1.99, 5.53, 29.04], [0.01, 4.62, 7.18], [1.99, 5.36, 40.81], [1.99, 2.74, 40.82], [3.98, 0.91, 40.17], [3.99, 4.2, 39.32], [1.99, 6.33, 38.61], [1.99, 2.05, 38.25], [3.99, 0.1, 37.32], [3.99, 2.76, 36.88], [1.99, 4.69, 36.41], [1.99, 1.23, 35.38], [3.99, 6.22, 34.93], [3.99, 3.56, 34.47], [1.99, 5.47, 33.55], [1.99, 2.88, 33.13], [3.99, 0.89, 32.65], [3.99, 4.39, 31.48], [1.98, 6.48, 31.28], [1.98, 2.11, 30.83]], "relaxed_positions_A": [[2.01, 1.16, 8.72], [0.01, 2.31, 9.5], [0.01, 2.31, 11.94], [0.01, 0.0, 12.77], [0.0, 0.0, 15.21], [2.0, 1.15, 16.03], [2.0, 1.15, 18.48], [0.0, 2.31, 19.3], [0.0, 2.31, 21.75], [0.0, 0.0, 22.56], [4.0, 0.05, 25.03], [2.0, 1.19, 25.89], [1.99, 0.99, 28.37], [3.99, 2.23, 29.3], [2.01, 1.16, 7.18], [0.01, 4.62, 8.72], [2.01, 5.78, 9.5], [2.01, 5.78, 11.94], [2.01, 3.47, 12.77], [2.0, 3.46, 15.21], [4.0, 4.62, 16.03], [4.0, 4.62, 18.48], [2.0, 5.77, 19.3], [2.0, 5.77, 21.75], [2.0, 3.46, 22.56], [2.0, 3.48, 25.01], [4.0, 4.65, 25.77], [3.99, 4.4, 28.2], [1.99, 5.53, 29.03], [0.01, 4.62, 7.18], [1.99, 5.36, 40.84], [1.99, 2.74, 40.85], [3.99, 0.9, 40.19], [3.99, 4.19, 39.35], [1.99, 6.32, 38.64], [1.99, 2.05, 38.28], [3.99, 0.09, 37.34], [3.99, 2.75, 36.91], [1.99, 4.68, 36.43], [1.99, 1.23, 35.4], [3.99, 6.22, 34.96], [3.99, 3.55, 34.47], [1.99, 5.48, 33.58], [1.99, 2.88, 33.16], [3.99, 0.88, 32.67], [3.99, 4.37, 31.54], [1.99, 6.47, 31.3], [1.99, 2.13, 30.85]], "largest_force_eV_per_A": 0.021}, "notes_on_the_results": {"warnings": ["Alone, the slab of Ge has states deep in its gap, as a face that isn't fully reconstructed does. Its bare levels, the dipole and the work may therefore be far from a real surface's, and so may the line-up where the crystals hardly bond."]}, "run_times": ["structure search with the learned potential PET-MAD and D3 (48 atoms): 111 s on 16 vCPUs (Intel Xeon).", "r²SCAN+rVV10 potentials and edges of a bulk crystal in our DFT code (2 atoms): 3 s on 16 vCPUs (AMD EPYC).", "HSE06 band edges of a bulk crystal in our DFT code (2 atoms): 4 s on 16 vCPUs (AMD EPYC).", "r²SCAN+rVV10 relaxation of a slab in our DFT code, 7 runs (18 to 48 atoms): 25 to 109 s each on 16 vCPUs (AMD EPYC, Intel Xeon).", "r²SCAN+rVV10 single point of a slab in our DFT code, 7 runs (18 to 48 atoms): 20 to 120 s each on 16 vCPUs (AMD EPYC, Intel Xeon)."]}